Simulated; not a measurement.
{"material": "P-3m1 GeSb₄Te₇(0001) on P6₃mc AlN(11-20)", "family": "junctions of semiconductors and insulators", "design": {"substrate": "AlN", "film": "GeSb4Te7", "fit": 1}, "method": "Our DFT code. r²SCAN+rVV10 with PAW at 480 eV and a dipole correction, on two stoichiometric slabs that meet at one interface, in vacuum. A metal's slab is about 12 Å thick, and another's about 18 to 22 Å, or less in the densest crystals. The learned potential PET-MAD, with D3, thins the strained film, relaxes each slab's far face, and searches the placings of a few stored endings. It moves a magnetic metal, and some other magnets, only as a whole, and those thin as a usual metal does. For up to three pairs of endings, DFT then relaxes up to 6 Å on each side of the interface, with the rest of the film rigid, and the same atoms of each slab alone. The values are those of the pair with the highest work of separation less the cost of its two cuts, which is the potential's less what the bare slabs gain in DFT. Band edges are the unstrained bulk crystals' in HSE06, plus spin–orbit shifts from r²SCAN in VASP where an element is as heavy as Cu (in a magnet, only with Se, Br, Te or I). They are lined up by the atoms' potentials in each slab's middle, and followed to the interface along any field there. Where a metal's carriers enter r²SCAN's own bands, they are read just behind the relaxed atoms. The crystals were relaxed once beforehand in VASP's r²SCAN+rVV10, and PET-MAD ranked their faces.", "check_against_measurements": {"summary": "The valence offsets were compared with published measurements on 103 pairs, whatever face was measured, and the conduction offsets on 40, many of them derived from measured gaps. They were 0.91 and 0.93 eV off (root mean square). Half of the valence offsets were within 0.38 eV, but 19 missed by over 1 eV, and the worst by 3.9 eV. Sorted afterwards, those with a face that is said to be made neutral by a partly filled plane, or with a warning of a field, did no better than predicting no change, and those with a gap of over 6 eV were about 1.2 eV off. The work and the dipole are unchecked. About a fifth of the library was added after this comparison: most of its magnets, ordered alloys and semimetals, every crystal of over 24 atoms, and those with Pr, Nd or a noble gas.", "properties": {"valence offset": {"bar": "missed, with a mean error in a change of 0.92 eV, against a bar of 0.35 and 1.76 for predicting no change", "least_change_taken_as_resolved": "0.95 eV"}, "conduction offset": {"bar": "missed, with a mean error in a change of 0.70 eV, against a bar of 0.35 and 1.42 for predicting no change", "least_change_taken_as_resolved": "0.95 eV"}}}, "no_result": "The band edges of bulk GeSb₄Te₇ couldn't be calculated, so no DFT was run on the interface. The electrons did not reach self-consistency.", "run_times": ["r²SCAN+rVV10 potentials and edges of a bulk crystal in our DFT code, 2 runs (4 to 12 atoms): 4 to 17 s each on 16 vCPUs (AMD EPYC).", "HSE06 band edges of a bulk crystal in our DFT code, 2 runs (4 to 12 atoms): 8 to 36 s each on 16 vCPUs (AMD EPYC, Intel Xeon).", "a step, with no result: 393 s on 16 vCPUs (AMD EPYC).", "structure search with the learned potential PET-MAD and D3 (276 atoms): 854 s on 16 vCPUs (AMD EPYC)."]}